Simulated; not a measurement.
{"property": "segregation of a dopant, solute or vacancy to a planar fault", "host": "Al3Sc", "host_structure": "L1₂", "fault": "superlattice intrinsic stacking fault on (1 1 1), with a shift of 1/3[-1 -1 2]", "guest": "Ta on a site of Sc", "series": ["Guests on sites of Sc at the superlattice intrinsic stacking fault on (1 1 1), with a shift of 1/3[-1 -1 2] in L1₂ Al3Sc"], "definition": "A segregation energy is that of the cell with the guest at a site, less that with it at the reference, 10.6 Å from the fault's middle. A negative one means that the fault binds the guest.", "method": "r²SCAN, with plane waves and PAW, in a fixed periodic cell of 120 sites, in which the faults lie 24 Å apart and the guest 10.0 Å from its images. The learned potential PET-MAD, which knows no charge, relaxed 15 starts, with the guest or its neighbours pushed off each site. r²SCAN relaxed every atom, from each ideal site, keeping each start's symmetry. The plane waves faded out smoothly about a cutoff of 330 eV, with Gaussian smearing of 0.2 eV, and energies are taken to zero width. It was relaxed on 3×3×1 k-points, and its energy is on 7×7×2. The DFT code's search for lower electronic states ran on each final structure, on the coarser mesh, and included magnetic ones. PBEsol and RPBE repeated the main sites as single points on r²SCAN's structures, at 300 and 300 eV. The structures were scaled by 0.996 for PBEsol and 1.013 for RPBE, which brings the pure host to that functional's own volume. There is no spin–orbit coupling, and no vibration or temperature. Neighbours are listed out to 3.53 Å, or to 1.22 times the nearest one's distance if that is more.", "known_errors": "These segregation energies haven't been checked against measurements. Wider or longer cells, or denser k-meshes, moved the energies of ten substitutional solutes in nonmagnetic elemental metals by 0.005 eV (5%) on average, and at most by 0.02. Larger cells weren't tried in compounds. A search with three times the starts and no symmetry changed one of 13 cases drawn at random, none of them an interstitial, by over 0.01 eV. That was Ni in TiN, by 0.06, which can leave its site in several directions. A metal's expansion is an estimate, corrected by the finer mesh's stress and a guessed stiffness, and can differ by 0.05 Å from its relaxed structure's.", "doubts": ["Some of these results are doubtful; see the notes after them."], "segregation_energy_on_the_site_nearest_the_fault's_middle_eV": {"r2SCAN": 0.052, "PBEsol": 0.035, "RPBE": 0.026}, "agreement": "The methods agree on the sign. They span 0.026, or 69% of their mean size.", "lowest_site_near_the_fault": {"height_ang": 3.5, "segregation_energy_eV": {"r2SCAN": -0.046, "PBEsol": -0.052, "RPBE": -0.05}}, "sites": [{"height_ang": 1.14, "segregation_energy_eV": {"r2SCAN": 0.052, "PBEsol": 0.035, "RPBE": 0.026}, "r2SCAN": {"without_the_guest": {"neighbours_ang": "9 Al at 2.891, 3 Al at 2.910", "bader_charge_e": 1.28}, "neighbours_ang": "3 Al at 2.823, 6 Al at 2.858, 3 Al at 2.897", "move_off_the_site_ang": 0.06, "bader_charge_e": -0.62, "segregation_on_the_coarser_mesh_eV": 0.067}}, {"height_ang": 3.5, "segregation_energy_eV": {"r2SCAN": -0.046, "PBEsol": -0.052, "RPBE": -0.05}, "r2SCAN": {"without_the_guest": {"neighbours_ang": "9 Al at 2.891, 3 Al at 2.919", "bader_charge_e": 1.26}, "neighbours_ang": "3 Al at 2.816, 6 Al at 2.860, 3 Al at 2.911", "move_off_the_site_ang": 0.07, "bader_charge_e": -0.76, "segregation_on_the_coarser_mesh_eV": -0.043}}, {"height_ang": 5.85, "segregation_energy_eV": {"r2SCAN": 0.04}, "r2SCAN": {"without_the_guest": {"neighbours_ang": "3 Al at 2.881, 6 Al at 2.890, 3 Al at 2.902", "bader_charge_e": 1.26}, "neighbours_ang": "3 Al at 2.845, 9 Al at 2.867", "move_off_the_site_ang": 0.01, "bader_charge_e": -0.65, "segregation_on_the_coarser_mesh_eV": 0.029}}, {"height_ang": 8.22, "segregation_energy_eV": {"r2SCAN": -0.021}, "r2SCAN": {"without_the_guest": {"neighbours_ang": "12 Al at 2.891", "bader_charge_e": 1.26}, "neighbours_ang": "6 Al at 2.857, 6 Al at 2.866", "move_off_the_site_ang": 0.0, "bader_charge_e": -0.67, "segregation_on_the_coarser_mesh_eV": -0.029}}, {"height_ang": 10.58, "role": "the reference", "stands_at_eV": 0.0, "r2SCAN": {"without_the_guest": {"neighbours_ang": "12 Al at 2.891", "bader_charge_e": 1.26}, "neighbours_ang": "6 Al at 2.858, 6 Al at 2.866", "move_off_the_site_ang": 0.0, "bader_charge_e": -0.65}}], "change_in_the_fault's_energy_for_each_percent_of_those_sites_mJ_per_m2": {"about": "It's an estimate for dilute guests spread at random, with no segregation. One part sums the energies on the 6 atomic planes of Sc nearest the fault, and is uncertain by about 0.7, from the reference alone. The other is from the fault's own stress, as each per cent changes the lattice by −0.037%, taken as alike along all axes.", "r2SCAN": 1.9, "its_parts": {"from_the_sites": 0.5, "from_the_lattice": 1.4}}, "relaxation_volume_at_the_reference_from_the_cell's_pressure_r2SCAN_ang3": -7.6, "clean_fault_r2SCAN": {"energy_mJ_per_m2": 224, "expansion_along_the_normal_ang": -0.08, "volume_for_each_site_ang3": 17.03}, "perfect_crystal_r2SCAN": {"space_group": "Pm-3m (221)", "unstrained_cell_to_which_the_indices_refer": {"a_ang": 4.087, "b_ang": 4.087, "c_ang": 4.087, "alpha": 90.0, "beta": 90.0, "gamma": 90.0}, "bulk_modulus_at_fixed_shape_and_sites_GPa": 94}, "structures_r2SCAN": {"about": "The atoms are those nearest the guest, in Å from it, with z along the fault's normal.", "cell_ang": [[8.669, -5.005, 0.0], [0.0, 10.01, 0.0], [-2.89, -1.668, 23.551]], "at_a_height_of_1.14_ang": ["Ta 0.000 0.000 0.000", "Al -1.429 -0.825 2.290", "Al 1.427 -0.825 2.292", "Al -0.001 1.649 2.292", "Al 1.491 -2.437 -0.035", "Al -1.365 2.510 -0.035", "Al -1.492 -2.437 -0.034", "Al -2.857 -0.074 -0.034", "Al 2.857 -0.072 -0.033", "Al 1.367 2.510 -0.033", "Al 1.460 -0.844 -2.356", "Al -0.001 1.686 -2.356", "Al -1.461 -0.843 -2.355", "Sc 2.896 1.672 2.300", "Sc -0.002 -3.347 2.297", "Sc -2.900 1.671 2.297", "Sc 2.912 1.681 -2.354", "Sc 0.000 -3.362 -2.354", "Sc -2.912 1.681 -2.354", "Sc 0.002 0.001 -4.759", "Al 4.246 -2.450 -0.036", "Al 0.001 4.902 -0.036", "Al -4.248 -2.453 -0.037", "Al -1.363 4.100 -2.371", "Al 2.869 -3.230 -2.371", "Al 4.234 -0.871 -2.371", "Al 1.363 4.102 -2.371", "Al -1.438 0.830 4.649", "Al 0.000 -1.661 4.649", "Al 1.438 0.830 4.650"], "at_the_reference": ["Ta 0.000 0.000 0.000", "Al 1.434 0.828 -2.327", "Al 1.433 -0.830 2.328", "Al -0.002 1.656 2.328", "Al -1.438 -0.830 2.326", "Al -0.001 -1.658 -2.330", "Al -1.436 0.829 -2.330", "Al 2.865 0.000 -0.001", "Al 1.432 -2.482 0.000", "Al 1.433 2.481 -0.001", "Al -1.434 2.481 0.000", "Al -1.434 -2.483 -0.002", "Al -2.867 0.000 -0.002", "Sc 2.893 1.670 2.355", "Sc 2.895 -1.672 -2.353", "Sc 0.000 3.343 -2.353", "Sc -0.003 -3.344 2.353", "Sc -2.898 1.669 2.353", "Sc -2.896 -1.672 -2.354", "Al 1.437 0.830 4.706", "Al -1.442 -0.832 -4.705", "Al 4.325 0.840 -2.348", "Al 2.890 3.325 -2.348", "Al 2.887 -3.330 2.345", "Al -1.440 4.165 2.345", "Al -0.004 -1.663 4.708", "Al 1.440 -0.832 -4.708", "Al 1.435 -4.166 -2.348", "Al -1.442 0.829 4.708", "Al -0.001 1.663 -4.708"]}, "notes_on_the_results": {"doubts": ["The two farthest sites differ by 0.021 eV, or 40% of the largest energy near the fault, so the reference is that uncertain."]}, "run_times": ["r²SCAN relaxation of the perfect crystal, in the DFT code (4 atoms): 14 s on 8 vCPUs (AMD EPYC).", "a search of a boundary's structures on the learned potential PET-MAD (40 atoms): 38 s on 16 vCPUs (Intel Xeon).", "r²SCAN relaxation of a fault, with single points of it and of the perfect crystal, in the DFT code (40 atoms): 290 s on 16 vCPUs (AMD EPYC).", "a search of a guest's sites and forms on the learned potential PET-MAD (120 atoms): 54 s on 16 vCPUs (AMD EPYC).", "r²SCAN runs of the wide cell without a guest, in the DFT code, 2 runs (120 atoms): 57 to 127 s each on 16 vCPUs (AMD EPYC).", "r²SCAN relaxation and single point of a guest at one site, in the DFT code, 5 runs (120 atoms): 286 to 526 s each on 16 vCPUs (AMD EPYC, Intel Xeon).", "PBEsol search for the perfect crystal's volume, in the DFT code (4 atoms): 5 s on 8 vCPUs (AMD EPYC).", "PBEsol single points on r²SCAN's structures, in the DFT code, 3 runs (120 atoms): 112 to 333 s each on 16 vCPUs (AMD EPYC, Intel Xeon, Intel Xeon Platinum 8259CL).", "RPBE search for the perfect crystal's volume, in the DFT code (4 atoms): 6 s on 8 vCPUs (AMD EPYC).", "RPBE single points on r²SCAN's structures, in the DFT code, 3 runs (120 atoms): 145 to 299 s each on 16 vCPUs (Intel Xeon)."]}